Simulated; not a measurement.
{"series": "The (111) films of Pt (fcc), with N on the upper face", "what_changes": "the thickness", "about": "These values are gathered from the members' own records, and the series may have further members that aren't given here. A pair of members is compared in the methods that have both. The methods disagree on it if two put it in opposite orders, each by more than any stated margin, and it's otherwise too close to tell if one is within that margin. Signs are counted likewise. A percentage is null where the mean size is within the margin. Agreement between methods doesn't show that they're right.", "quantities": [{"quantity": "the ballistic conductance per area along [10-1], in 1/(fΩ m²)", "methods_and_checks": ["Plane-wave DFT in VASP, for perfect, free-standing cuts through the crystal, relaxed in PBEsol, and scaled to each other method's lattice. The cover has one atom in every 2 repeats of the bare film, or 7.5 per nm². It's perfectly ordered, so it changes the bands but scatters nothing. Its atoms lie 2.8 Å apart, in rows that are 4.8 Å apart and run at 60° to [10-1] and 30° to [1-21]. PBEsol+SOC has spin–orbit coupling. Sizes are nominal. The ballistic conductance counts the open channels at 300 K, and isn't a resistivity. It hasn't been checked against measurements."], "members": [{"member": "0.68 nm, of Pt6N", "note": "In PBEsol the cover is unstable to its molecules at this coverage.", "PBEsol": 0.933, "r²SCAN": 0.904, "RPBE": 0.893, "PBEsol+SOC": 0.868}, {"member": "1.13 nm, of Pt10N", "note": "In PBEsol the cover is unstable to its molecules at this coverage.", "PBEsol": 1.26, "r²SCAN": 1.2, "RPBE": 1.2, "PBEsol+SOC": 1.07}], "agreement": {"margin": 0.06, "all methods": {"on_each_member's_sign": {"agree": 2, "disagree": 0}, "on_each_pair's_order": {"agree": 1, "disagree": 0}}, "r²SCAN against PBEsol": {"on_each_member's_sign": {"agree": 2, "disagree": 0}, "on_each_pair's_order": {"agree": 1, "disagree": 0}, "mean_difference": -0.0445, "mean_absolute_difference_as_percent_of_the_mean_size": 4.1, "mean_absolute_difference_in_changes_between_members_as_percent_of_their_mean_size": 9.5}, "RPBE against PBEsol": {"on_each_member's_sign": {"agree": 2, "disagree": 0}, "on_each_pair's_order": {"agree": 1, "disagree": 0}, "mean_difference": -0.05, "mean_absolute_difference_as_percent_of_the_mean_size": 4.6, "mean_absolute_difference_in_changes_between_members_as_percent_of_their_mean_size": 6.1}, "PBEsol+SOC against PBEsol": {"on_each_member's_sign": {"agree": 2, "disagree": 0}, "on_each_pair's_order": {"agree": 1, "disagree": 0}, "mean_difference": -0.128, "mean_absolute_difference_as_percent_of_the_mean_size": 11.6, "mean_absolute_difference_in_changes_between_members_as_percent_of_their_mean_size": 38.2}}}, {"quantity": "the ballistic conductance per area along [1-21], in 1/(fΩ m²)", "methods_and_checks": ["Plane-wave DFT in VASP, for perfect, free-standing cuts through the crystal, relaxed in PBEsol, and scaled to each other method's lattice. The cover has one atom in every 2 repeats of the bare film, or 7.5 per nm². It's perfectly ordered, so it changes the bands but scatters nothing. Its atoms lie 2.8 Å apart, in rows that are 4.8 Å apart and run at 60° to [10-1] and 30° to [1-21]. PBEsol+SOC has spin–orbit coupling. Sizes are nominal. The ballistic conductance counts the open channels at 300 K, and isn't a resistivity. It hasn't been checked against measurements."], "members": [{"member": "0.68 nm, of Pt6N", "note": "In PBEsol the cover is unstable to its molecules at this coverage.", "PBEsol": 1.04, "r²SCAN": 1.02, "RPBE": 1.0, "PBEsol+SOC": 0.949}, {"member": "1.13 nm, of Pt10N", "note": "In PBEsol the cover is unstable to its molecules at this coverage.", "PBEsol": 1.29, "r²SCAN": 1.23, "RPBE": 1.22, "PBEsol+SOC": 1.13}], "agreement": {"margin": 0.06, "all methods": {"on_each_member's_sign": {"agree": 2, "disagree": 0}, "on_each_pair's_order": {"agree": 1, "disagree": 0}}, "r²SCAN against PBEsol": {"on_each_member's_sign": {"agree": 2, "disagree": 0}, "on_each_pair's_order": {"agree": 1, "disagree": 0}, "mean_difference": -0.04, "mean_absolute_difference_as_percent_of_the_mean_size": 3.4, "mean_absolute_difference_in_changes_between_members_as_percent_of_their_mean_size": 16.0}, "RPBE against PBEsol": {"on_each_member's_sign": {"agree": 2, "disagree": 0}, "on_each_pair's_order": {"agree": 1, "disagree": 0}, "mean_difference": -0.055, "mean_absolute_difference_as_percent_of_the_mean_size": 4.7, "mean_absolute_difference_in_changes_between_members_as_percent_of_their_mean_size": 12.0}, "PBEsol+SOC against PBEsol": {"on_each_member's_sign": {"agree": 2, "disagree": 0}, "on_each_pair's_order": {"agree": 1, "disagree": 0}, "mean_difference": -0.126, "mean_absolute_difference_as_percent_of_the_mean_size": 10.8, "mean_absolute_difference_in_changes_between_members_as_percent_of_their_mean_size": 27.6}}}, {"quantity": "the adsorption energy over half a molecule, in eV", "methods_and_checks": ["Plane-wave DFT in VASP, for perfect, free-standing cuts through the crystal, relaxed in PBEsol, and scaled to each other method's lattice. The cover has one atom in every 2 repeats of the bare film, or 7.5 per nm². It's perfectly ordered, so it changes the bands but scatters nothing. Its atoms lie 2.8 Å apart, in rows that are 4.8 Å apart and run at 60° to [10-1] and 30° to [1-21]. PBEsol+SOC has spin–orbit coupling. Sizes are nominal. The ballistic conductance counts the open channels at 300 K, and isn't a resistivity. It hasn't been checked against measurements."], "members": [{"member": "0.68 nm, of Pt6N", "note": "In PBEsol the cover is unstable to its molecules at this coverage.", "PBEsol": 0.44, "r²SCAN": 0.64, "RPBE": 0.95}, {"member": "1.13 nm, of Pt10N", "note": "In PBEsol the cover is unstable to its molecules at this coverage.", "PBEsol": 0.5, "r²SCAN": 0.7, "RPBE": 1.01}], "agreement": {"margin": 0.03, "all methods": {"on_each_member's_sign": {"agree": 2, "disagree": 0}, "on_each_pair's_order": {"agree": 1, "disagree": 0}}, "r²SCAN against PBEsol": {"on_each_member's_sign": {"agree": 2, "disagree": 0}, "on_each_pair's_order": {"agree": 1, "disagree": 0}, "mean_difference": 0.2, "mean_absolute_difference_as_percent_of_the_mean_size": 42.6, "mean_absolute_difference_in_changes_between_members_as_percent_of_their_mean_size": 0.0}, "RPBE against PBEsol": {"on_each_member's_sign": {"agree": 2, "disagree": 0}, "on_each_pair's_order": {"agree": 1, "disagree": 0}, "mean_difference": 0.51, "mean_absolute_difference_as_percent_of_the_mean_size": 108.5, "mean_absolute_difference_in_changes_between_members_as_percent_of_their_mean_size": 0.0}}}]}